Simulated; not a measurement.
{"formula": "Sc6Cu2Ge", "space_group": "Immm", "property": "magnetic ground state among collinear orders", "method": {"name": "r²SCAN", "program": "dft", "known_error": "On metals with no moment on V to Ni or in an f shell in our tests, it told rightly whether a magnet has a net moment or is an antiferromagnet in 4 of 7, gave moments to 7 of 18 that have no magnetic order, and made weak magnets' moments several times too large. Its competing phases and elements may have used any of our builds. Put on one zero, their energies agreed within 0.13 meV per atom in nine of ten, but about one magnetic run in fifty ended in another state."}, "values": {"magnetic_order": "none", "kind_of_order_is_decided_in_this_method": true, "net_moment_μB_per_formula_unit": 0.0}, "structure": {"cell": {"a": 8.871, "b": 8.908, "c": 9.208}, "sites": [["Sc", "8l", 0, 0.2992, 0.2361], ["Sc", "8m", 0.2076, 0, 0.1769], ["Sc", "8n", 0.2778, 0.3195, 0], ["Cu", "4g", 0, 0.142, 0], ["Cu", "4i", 0, 0, 0.3717], ["Ge", "2b", 0, 0.5, 0.5], ["Ge", "2d", 0.5, 0, 0.5]], "relaxed_in": "r²SCAN", "starting_structure": "a guess, made by putting other elements into a known structure and scaling its cell"}, "ground_state": {"method": "r²SCAN", "program": "dft", "energy_above_hull_meV_per_atom": 92}, "notes_on_the_results": {"notes": ["Weak moments appear on a coarse mesh of k-points, but the finest leaves only a net 0.46 μB in its cell of 18 atoms, which counts as a trace."]}}